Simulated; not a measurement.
{"subject": "Diffusion of B along the Σ3 (112)[1-10] symmetric tilt boundary of Mo (bcc)", "series": ["Solutes and the host's own atoms diffusing along the Σ3 (112)[1-10] symmetric tilt boundary of Mo (bcc), in which the moving element changes", "Diffusion of B along grain boundaries of Mo (bcc), in which the boundary changes", "Diffusion of B along the Σ3 (112)[1-10] symmetric tilt boundary of metals, in which the host changes"], "method": "Plane-wave PAW r²SCAN, at a cutoff of 450 eV, with no spin–orbit coupling, zero-point energy, tunnelling or entropy. The periodic cell has 120 sites and one defect, 8.9 Å from its images. Its size is fixed, as are the atoms at its second boundary, 12.9 Å away. The perfect crystal's cell has 128 sites, and meshes that are about as dense. A learned potential proposed the defect's forms and the hops between them, some of several atoms at once, within about 4.5 Å of the boundary. An optimiser of ours then relaxed on r²SCAN's forces the forms that might be lowest, and the forms and saddles of the lowest routes, aiming at 0.03 eV/Å, on 6 k-points and with a Gaussian smearing of 0.25 eV. Those runs had no spin. Hops in which atoms pass from site to site in a ring round the cell were left out. Each relaxed hop was traced from end to end, in steps that move no atom by more than about 1 Å, so a short one may have no points but its ends and its top. No frequencies were calculated. Each energy is a single point on 30 k-points, with a search for lower electronic states, extrapolated from a smearing of 0.15 eV. There the program solves a few k-points and interpolates to the rest, and the search's trials take a coarser mesh. The other methods are such single points on r²SCAN's deciding structures, on 30 k-points, scaled to their own volume of Mo: PBEsol (300 eV, lengths × 0.9932) and RPBE (300 eV, lengths × 1.008). Lengths, charges and moments are r²SCAN's. A route is a chain of hops that carries B on without end, at least partly along the named direction, and its migration barrier is its highest point over that defect's lowest form. Each activation energy counts from the lowest state in its own cell, so where the boundary binds the mover it can have a higher one than the crystal and still carry more. An activation energy adds the cost of forming that defect from the lowest state of B in the same cell, with the host's atoms taken from or given to the perfect crystal. B was made to travel only as an interstitial.", "known_errors": "In random cases without a gap, a second search, twice as hard and on another potential, changed the easiest direction's value by 0.03 eV on average (2% of the mean value), and by over 0.1 eV in 4 of 32, and the other direction's by 0.02 eV on average (1% of the mean value), and by over 0.1 eV in 3 of 32. In tests, mostly of metals' grain boundaries, a new search in a cell of about twice the area changed the easiest direction's value by 0.15 eV on average (8% of the mean value), and by over 0.1 eV in 7 of 12, and the other direction's by 0.13 eV on average (6% of the mean value), and by over 0.1 eV in 3 of 11. One ordered boundary or interface at 0 K isn't a real one, which is more disordered and has many routes.", "lab_check": "This sort missed its lab check, of activation energies in metals. Differences between guests in one metal were off by 0.41 eV, or 148% of their measured size. Differences between metals' self-diffusion were off by 0.50 eV, or 54% of their measured size. Most guests' measurements are of the triple product, which includes segregation, and were compared with the route's top over the guest in the perfect crystal. The median of three of our higher-energy boundaries stood for a polycrystal. Each was taken in its easiest direction, though a real polycrystal needs the harder ones too.", "clean_boundary": {"method": "r²SCAN", "crystal": "bcc", "sigma": 3, "disorientation_deg": 60.0, "energy_J_m2": 0.627, "excess_volume_A": 0.07, "work_of_separation_J_m2": 5.64, "roomiest_hole_radius_A": 1.95, "roomiest_hole_radius_in_the_bulk_A": 1.76, "repeat_in_coincidence_cells": 1, "found_by": "A search of 3,682 trials on interatomic potentials, ranked by the learned PET-MAD, varied the grains' slide, the boundary's number of atoms and its repeat, at the crystal's composition. r²SCAN relaxed the lowest candidates, and this is the lowest of those that ended soundly, or the simplest that ties with it."}, "in_the_perfect_crystal": [{"defect": "B on a site", "searched": {"PET-MAD": {"starts": 5, "forms": 1}, "r²SCAN": {"forms": 1}}, "forms": [{"form": "A", "B": {"neighbours_A": {"Mo": [2.45, 2.46, 2.46, 2.47, 2.63]}, "next_atom_beyond_those_A": 3.0, "Voronoi_volume_A3": 14.9, "from_the_nearest_Mo_site_A": 0.48, "Bader_charge_e": -0.77}, "over_the_lowest_form_eV": {"r²SCAN": 0.0}}], "lowest_form_over_the_lowest_state_of_B_here_eV": {"r²SCAN": 0.35, "PBEsol": 0.19, "RPBE": 0.39}}, {"defect": "B as an interstitial", "searched": {"PET-MAD": {"starts": 18, "forms": 2, "paths": 10}, "r²SCAN": {"forms": 1, "paths": 1}}, "forms": [{"form": "A", "B": {"neighbours_A": {"Mo": [1.98, 1.98, 2.2, 2.2, 2.21, 2.21]}, "next_atom_beyond_those_A": 3.53, "Voronoi_volume_A3": 9.6, "Bader_charge_e": -1.09}, "over_the_lowest_form_eV": {"r²SCAN": 0.0}}], "lowest_form_over_the_lowest_state_of_B_here_eV": {"r²SCAN": 0.0, "PBEsol": 0.0, "RPBE": 0.0}, "main_hops": [{"hop": 1, "between_forms": ["A", "A"], "atoms_that_move_A": [["B", 1.58]], "B_at_the_top": {"neighbours_A": {"Mo": [2.04, 2.04, 2.04, 2.04]}, "next_atom_beyond_those_A": 2.77, "Voronoi_volume_A3": 10.5, "Bader_charge_e": -0.88}, "top_over_its_two_ends_eV": {"r²SCAN": [1.28, 1.28]}, "top_over_the_lowest_form_eV": {"r²SCAN": 1.28}}], "lowest_route_in_any_direction": {"hops_in_a_repeat": 2, "repeat_A": 3.15, "highest_hop": 1, "migration_barrier_eV": {"r²SCAN": 1.28, "PBEsol": 1.24, "RPBE": 1.2}}}], "at_the_boundary": [{"defect": "B on a site", "searched": {"PET-MAD": {"starts": 20, "forms": 6}, "r²SCAN": {"forms": 2}}, "forms": [{"form": "A", "B": {"height_A": 1.61, "neighbours_A": {"Mo": [2.36, 2.42, 2.49, 2.57, 2.67, 2.77, 2.88, 2.97]}, "next_atom_beyond_those_A": 2.99, "Voronoi_volume_A3": 14.6, "from_the_nearest_Mo_site_A": 0.45, "Bader_charge_e": -0.85}, "over_the_lowest_form_eV": {"r²SCAN": 0.0}}], "lowest_form_over_the_lowest_state_of_B_here_eV": {"r²SCAN": 1.09, "PBEsol": 0.99, "RPBE": 1.1}}, {"defect": "B as an interstitial", "searched": {"PET-MAD": {"starts": 62, "forms": 8, "paths": 147}, "r²SCAN": {"forms": 3, "paths": 4, "further_tops_looked_at": 2}}, "forms": [{"form": "A", "B": {"height_A": 0.0, "neighbours_A": {"Mo": [2.08, 2.08, 2.09, 2.09, 2.23, 2.23]}, "next_atom_beyond_those_A": 3.27, "Voronoi_volume_A3": 9.7, "Bader_charge_e": -1.12}, "over_the_lowest_form_eV": {"r²SCAN": 0.0}}, {"form": "B", "B": {"height_A": 1.27, "neighbours_A": {"Mo": [2.0, 2.02, 2.19, 2.19, 2.2, 2.2]}, "next_atom_beyond_those_A": 3.45, "Voronoi_volume_A3": 9.7, "Bader_charge_e": -1.1}, "over_the_lowest_form_eV": {"r²SCAN": 0.47}}, {"form": "C", "B": {"height_A": 1.89, "neighbours_A": {"Mo": [2.0, 2.03, 2.18, 2.21, 2.22, 2.22]}, "next_atom_beyond_those_A": 3.43, "Voronoi_volume_A3": 9.8, "Bader_charge_e": -1.1}, "over_the_lowest_form_eV": {"r²SCAN": 0.73}}], "lowest_form_over_the_lowest_state_of_B_here_eV": {"r²SCAN": 0.0, "PBEsol": 0.0, "RPBE": 0.0}, "main_hops": [{"hop": 1, "between_forms": ["B", "C"], "atoms_that_move_A": [["B", 1.58]], "B_at_the_top": {"height_A": 1.5, "neighbours_A": {"Mo": [2.07, 2.09, 2.1, 2.11]}, "next_atom_beyond_those_A": 2.44, "Voronoi_volume_A3": 10.3, "Bader_charge_e": -0.98}, "top_over_its_two_ends_eV": {"r²SCAN": [0.91, 0.66]}, "top_over_the_lowest_form_eV": {"r²SCAN": 1.38}}, {"hop": 2, "between_forms": ["C", "A"], "atoms_that_move_A": [["B", 2.21]], "B_at_the_top": {"height_A": 1.42, "neighbours_A": {"Mo": [2.01, 2.02]}, "next_atom_beyond_those_A": 2.39, "Voronoi_volume_A3": 11.7, "Bader_charge_e": -0.8}, "top_over_its_two_ends_eV": {"r²SCAN": [1.08, 1.8]}, "top_over_the_lowest_form_eV": {"r²SCAN": 1.8}}, {"hop": 3, "between_forms": ["B", "A"], "atoms_that_move_A": [["B", 2.92]], "B_at_the_top": {"height_A": 0.94, "neighbours_A": {"Mo": [2.05, 2.05, 2.07, 2.08]}, "next_atom_beyond_those_A": 2.74, "Voronoi_volume_A3": 10.8, "Bader_charge_e": -0.9}, "top_over_its_two_ends_eV": {"r²SCAN": [1.39, 1.86]}, "top_over_the_lowest_form_eV": {"r²SCAN": 1.86}}], "lowest_route_along_[1-10]": {"hops_in_a_repeat": 4, "repeat_A": {"[1-10]": 4.46, "[11-1]": 0.0}, "highest_hop": 2, "migration_barrier_eV": {"r²SCAN": 1.8, "PBEsol": 1.8, "RPBE": 1.79}}, "lowest_route_along_[11-1]": {"hops_in_a_repeat": 3, "repeat_A": {"[1-10]": 4.46, "[11-1]": 2.73}, "highest_hop": 3, "migration_barrier_eV": {"r²SCAN": 1.86, "PBEsol": 1.81, "RPBE": 1.79}}}], "result": {"in the perfect crystal": {"carried_in_r²SCAN_by": "B as an interstitial", "activation_energy_eV": {"r²SCAN": 1.28, "PBEsol": 1.24, "RPBE": 1.2}}, "along [1-10]": {"carried_in_r²SCAN_by": "B as an interstitial", "activation_energy_eV": {"r²SCAN": 1.8, "PBEsol": 1.8, "RPBE": 1.79}}, "along [11-1]": {"carried_in_r²SCAN_by": "B as an interstitial", "activation_energy_eV": {"r²SCAN": 1.86, "PBEsol": 1.81, "RPBE": 1.79}}, "segregation_energy_eV_negative_if_bound": {"r²SCAN": -1.32, "PBEsol": -1.29, "RPBE": -1.21}, "easiest_top_over_the_lowest_state_in_the_perfect_crystal_eV": {"r²SCAN": 0.48, "PBEsol": 0.51, "RPBE": 0.57}, "easiest_direction_less_the_perfect_crystal_eV": {"r²SCAN": 0.52, "PBEsol": 0.57, "RPBE": 0.59}, "agreement": "The methods agree on the sign. In r²SCAN, PBEsol and RPBE the activation energy is higher along the boundary. They span 0.07 eV, or 12% of the largest.", "with_the_segregation_energy_counted": {"about": "That difference plus the segregation energy is the change in the activation energy of the flux of B, while it's dilute and in equilibrium with the perfect crystal. A strongly bound one soon fills its sites, and then gains less.", "easiest_direction_less_the_perfect_crystal_eV": {"r²SCAN": -0.8, "PBEsol": -0.73, "RPBE": -0.63}, "agreement": "The methods agree on the sign. In r²SCAN, PBEsol and RPBE that flux has a lower activation energy along the boundary. They span 0.17 eV, or 21% of the largest."}, "log10_rates": {"about": "The common logarithm of (kT/h) exp(−E/kT), per second, with that activation energy as E. The prefactor is assumed, and entropies and correlation are left out, so it may be off by a few powers of ten.", "at_100_C": {"easiest direction": {"r²SCAN": -11.4, "PBEsol": -11.4, "RPBE": -11.3, "spread": 0.1}, "perfect crystal": {"r²SCAN": -4.4, "PBEsol": -3.9, "RPBE": -3.3, "spread": 1.1}}, "at_400_C": {"easiest direction": {"r²SCAN": -0.3, "PBEsol": -0.3, "RPBE": -0.3, "spread": 0.0}, "perfect crystal": {"r²SCAN": 3.6, "PBEsol": 3.9, "RPBE": 4.2, "spread": 0.6}}}}, "structures": {"of": "B as an interstitial, at the boundary, relaxed in r²SCAN", "cell_A": [[8.9117, 0.0, 0.0], [4.4559, 8.186, 0.0], [0.0, 0.0, 25.8702]], "boundary_at_z_A": 12.94, "symbols": "Mo Mo Mo Mo Mo Mo Mo Mo Mo Mo Mo Mo Mo Mo Mo Mo Mo Mo Mo Mo Mo Mo Mo Mo Mo Mo Mo Mo Mo Mo Mo Mo Mo Mo Mo Mo Mo Mo Mo Mo Mo Mo Mo Mo Mo Mo Mo Mo Mo Mo Mo Mo Mo Mo Mo Mo Mo Mo Mo Mo Mo Mo Mo Mo Mo Mo Mo Mo Mo Mo Mo Mo Mo Mo Mo Mo Mo Mo Mo Mo Mo Mo Mo Mo Mo Mo Mo Mo Mo Mo Mo Mo Mo Mo Mo Mo Mo Mo Mo Mo Mo Mo Mo Mo Mo Mo Mo Mo Mo Mo Mo Mo Mo Mo Mo Mo Mo Mo Mo Mo B", "lowest_form_A": [[2.23, 0.47, 0.0], [0.0, 2.27, 1.36], [0.0, 2.27, 24.51], [6.68, 0.47, 0.0], [4.46, 2.27, 1.36], [4.46, 2.27, 24.51], [6.68, 3.2, 0.0], [4.46, 5.0, 1.36], [4.46, 5.0, 24.51], [6.68, 5.92, 0.0], [4.46, 7.73, 1.36], [4.46, 7.73, 24.51], [11.14, 3.2, 0.0], [8.91, 5.0, 1.36], [8.91, 5.0, 24.51], [11.14, 5.92, 0.0], [8.91, 7.73, 1.36], [8.91, 7.73, 24.51], [2.23, 1.37, 2.6], [-0.0, 0.45, 3.89], [2.22, 2.27, 5.16], [-0.0, 1.36, 6.44], [2.22, 0.45, 7.74], [-0.0, 2.27, 9.0], [2.22, 1.36, 10.3], [-0.01, 0.4, 11.47], [2.2, 2.2, 12.94], [-0.01, 0.39, 14.4], [2.22, 1.35, 15.57], [-0.01, 2.26, 16.87], [2.22, 0.45, 18.14], [-0.0, 1.36, 19.43], [2.22, 2.27, 20.71], [-0.0, 0.44, 21.98], [2.23, 1.37, 23.27], [6.68, 1.37, 2.6], [4.45, 0.45, 3.88], [6.68, 2.27, 5.16], [4.45, 1.36, 6.45], [6.68, 0.45, 7.74], [4.45, 2.28, 9.03], [6.68, 1.36, 10.3], [4.45, 0.46, 11.57], [6.7, 2.19, 12.94], [4.45, 0.46, 14.3], [6.68, 1.35, 15.58], [4.45, 2.27, 16.84], [6.68, 0.45, 18.14], [4.45, 1.36, 19.42], [6.68, 2.27, 20.71], [4.45, 0.44, 21.98], [6.68, 1.37, 23.27], [6.68, 4.1, 2.6], [4.45, 3.17, 3.89], [6.68, 5.0, 5.16], [4.45, 4.09, 6.45], [6.68, 3.18, 7.74], [4.45, 5.0, 9.02], [6.66, 4.09, 10.3], [4.45, 3.18, 11.58], [6.69, 4.98, 12.94], [4.45, 3.18, 14.29], [6.66, 4.09, 15.58], [4.45, 5.0, 16.85], [6.68, 3.18, 18.14], [4.45, 4.09, 19.42], [6.68, 5.0, 20.71], [4.45, 3.17, 21.98], [6.68, 4.1, 23.27], [6.68, 6.83, 2.6], [4.45, 5.9, 3.89], [6.68, 7.73, 5.16], [4.45, 6.82, 6.45], [6.68, 5.91, 7.73], [4.45, 7.71, 8.98], [6.68, 6.81, 10.31], [4.45, 5.88, 11.58], [6.68, 7.67, 12.94], [4.45, 5.87, 14.3], [6.68, 6.8, 15.56], [4.45, 7.71, 16.89], [6.68, 5.9, 18.14], [4.45, 6.82, 19.42], [6.68, 7.72, 20.71], [4.45, 5.9, 21.98], [6.68, 6.83, 23.27], [11.14, 4.1, 2.6], [8.91, 3.18, 3.88], [11.14, 5.0, 5.16], [8.91, 4.09, 6.45], [11.14, 3.18, 7.74], [8.91, 5.02, 8.99], [11.15, 4.09, 10.3], [8.9, 3.34, 11.45], [11.12, 4.98, 12.94], [8.9, 3.33, 14.43], [11.15, 4.09, 15.58], [8.91, 5.02, 16.88], [11.14, 3.18, 18.14], [8.91, 4.09, 19.42], [11.14, 5.0, 20.71], [8.91, 3.17, 21.98], [11.14, 4.1, 23.27], [11.14, 6.83, 2.6], [8.91, 5.9, 3.89], [11.14, 7.73, 5.16], [8.91, 6.82, 6.45], [11.13, 5.91, 7.74], [8.91, 7.74, 9.02], [11.13, 6.8, 10.31], [8.9, 5.97, 11.56], [11.12, 7.67, 12.94], [8.9, 5.97, 14.31], [11.13, 6.8, 15.56], [8.91, 7.74, 16.85], [11.13, 5.9, 18.14], [8.91, 6.82, 19.42], [11.14, 7.72, 20.71], [8.91, 5.9, 21.98], [11.14, 6.83, 23.27], [-0.01, 1.87, 12.94]], "top_of_the_easiest_route_A": [[2.23, 0.47, 0.0], [0.0, 2.27, 1.36], [0.0, 2.27, 24.51], [6.68, 0.47, 0.0], [4.46, 2.27, 1.36], [4.46, 2.27, 24.51], [6.68, 3.2, 0.0], [4.46, 5.0, 1.36], [4.46, 5.0, 24.51], [6.68, 5.92, 0.0], [4.46, 7.73, 1.36], [4.46, 7.73, 24.51], [11.14, 3.2, 0.0], [8.91, 5.0, 1.36], [8.91, 5.0, 24.51], [11.14, 5.92, 0.0], [8.91, 7.73, 1.36], [8.91, 7.73, 24.51], [2.23, 1.38, 2.61], [-0.0, 0.46, 3.9], [2.22, 2.29, 5.18], [-0.0, 1.39, 6.48], [2.22, 0.49, 7.75], [0.0, 2.3, 9.12], [2.19, 1.39, 10.32], [-0.0, 0.2, 11.63], [2.13, 2.24, 12.92], [-0.01, 0.41, 14.34], [2.22, 1.32, 15.55], [-0.01, 2.24, 16.84], [2.22, 0.42, 18.12], [-0.0, 1.34, 19.41], [2.22, 2.25, 20.7], [-0.0, 0.43, 21.98], [2.23, 1.36, 23.26], [6.68, 1.38, 2.61], [4.45, 0.46, 3.9], [6.68, 2.29, 5.18], [4.46, 1.39, 6.46], [6.69, 0.5, 7.76], [4.46, 2.33, 9.01], [6.75, 1.43, 10.36], [4.46, 0.83, 11.61], [6.75, 2.22, 12.93], [4.44, 0.4, 14.29], [6.67, 1.32, 15.55], [4.45, 2.24, 16.83], [6.68, 0.42, 18.12], [4.45, 1.34, 19.41], [6.68, 2.25, 20.7], [4.45, 0.43, 21.98], [6.68, 1.36, 23.26], [6.68, 4.11, 2.61], [4.45, 3.19, 3.9], [6.69, 5.02, 5.18], [4.45, 4.12, 6.45], [6.69, 3.22, 7.75], [4.45, 5.04, 9.0], [6.64, 4.14, 10.27], [4.44, 3.32, 11.56], [6.64, 4.96, 12.98], [4.45, 3.1, 14.26], [6.67, 4.04, 15.56], [4.45, 4.96, 16.83], [6.67, 3.15, 18.12], [4.45, 4.06, 19.41], [6.68, 4.98, 20.7], [4.45, 3.16, 21.98], [6.68, 4.09, 23.26], [6.68, 6.84, 2.61], [4.45, 5.92, 3.89], [6.68, 7.75, 5.18], [4.45, 6.85, 6.46], [6.69, 5.95, 7.74], [4.45, 7.73, 9.01], [6.68, 6.85, 10.3], [4.44, 5.88, 11.55], [6.67, 7.66, 13.0], [4.44, 5.87, 14.28], [6.67, 6.77, 15.57], [4.45, 7.7, 16.85], [6.68, 5.88, 18.12], [4.45, 6.79, 19.41], [6.68, 7.71, 20.7], [4.45, 5.89, 21.98], [6.68, 6.82, 23.26], [11.14, 4.11, 2.61], [8.91, 3.19, 3.9], [11.13, 5.02, 5.18], [8.91, 4.11, 6.48], [11.13, 3.21, 7.75], [8.91, 5.07, 9.05], [11.14, 4.12, 10.28], [8.87, 4.19, 11.75], [11.16, 4.96, 12.98], [8.9, 3.13, 14.26], [11.13, 4.04, 15.55], [8.9, 4.95, 16.83], [11.14, 3.15, 18.12], [8.91, 4.07, 19.41], [11.14, 4.98, 20.7], [8.91, 3.16, 21.98], [11.14, 4.09, 23.26], [11.14, 6.84, 2.61], [8.91, 5.92, 3.9], [11.14, 7.75, 5.18], [8.91, 6.86, 6.47], [11.13, 5.95, 7.74], [8.92, 7.82, 9.06], [11.13, 6.85, 10.31], [8.9, 6.61, 11.78], [11.13, 7.67, 13.0], [8.9, 5.86, 14.34], [11.13, 6.77, 15.57], [8.9, 7.7, 16.85], [11.13, 5.88, 18.12], [8.91, 6.79, 19.41], [11.14, 7.71, 20.7], [8.91, 5.89, 21.98], [11.14, 6.82, 23.26], [0.2, 2.2, 11.52]]}, "run_times": ["search for forms and paths on the learned potential PET-MAD, 10 runs (120 to 129 atoms): 2 to 409 s each on 8 vCPUs (AMD EPYC, Intel Xeon).", "search for forms and paths on the learned potential PET-MAD (121 atoms): 827 s on 16 vCPUs (AMD EPYC).", "r²SCAN relaxations of forms, paths and saddles in the DFT code, 12 runs (120 to 129 atoms): 421 to 1,785 s each on 8 vCPUs (AMD EPYC, Intel Xeon).", "r²SCAN single point, with a search for lower electronic states, in the DFT code, 10 runs (120 to 129 atoms): 31 to 50 s each on one H100.", "PBEsol stresses of the perfect crystal, for its lattice, in the DFT code (1 atoms): 5 s on 16 vCPUs (AMD EPYC).", "PBEsol single point, with a search for lower electronic states, in the DFT code, 7 runs (120 to 129 atoms): 18 to 34 s each on one H100.", "RPBE stresses of the perfect crystal, for its lattice, in the DFT code (1 atoms): 4 s on 16 vCPUs (AMD EPYC).", "RPBE single point, with a search for lower electronic states, in the DFT code, 7 runs (120 to 129 atoms): 15 to 25 s each on one H100.", "r²SCAN single point, with a search for lower electronic states, in the DFT code (120 atoms): 39 s on one H200.", "PBEsol single point, with a search for lower electronic states, in the DFT code (120 atoms): 22 s on one H200.", "RPBE single point, with a search for lower electronic states, in the DFT code (120 atoms): 23 s on one H200.", "r²SCAN single point, with a search for lower electronic states, in the DFT code (128 atoms): 265 s on 16 vCPUs (AMD EPYC).", "PBEsol single point, with a search for lower electronic states, in the DFT code (128 atoms): 143 s on 16 vCPUs (AMD EPYC).", "RPBE single point, with a search for lower electronic states, in the DFT code (128 atoms): 108 s on 16 vCPUs (AMD EPYC)."]}